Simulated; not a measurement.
{"series": "Interstitial He at the dislocations of Mo", "what_changes": "the dislocation", "about": "These values are gathered from the members' own records, and the series may have further members that aren't given here. A pair of members is compared in the methods that have both. The methods disagree on it if two put it in opposite orders, each by more than any stated margin, and it's otherwise too close to tell if one is within that margin. Signs are counted likewise. A percentage is null where the mean size is within the margin. Agreement between methods doesn't show that they're right.", "quantities": [{"quantity": "the binding energy at the best place found, in eV (positive for attraction)", "methods_and_checks": ["Plane-wave PAW DFT, on periodic arrays of dislocations 1 to 4 nm apart. PBEsol relaxed the structures, or RPBE those of Fe, Co and Ni, and the other methods are single points. This kind of calculation narrowly missed its check against measurements. r²SCAN gave 9 of 13 bindings within a factor of 1.5 (median error 18%), while H in Al, N in Fe, O in Ta and Ag in Al were 36 to 70% too weak. Differences between like cases had 13 of 16 signs right, but a median error of 53%, where 50% was allowed. That covers only the hosts Al, Fe, Ni, Cu, Ag, Ta and W."], "members": [{"member": "1/2⟨111⟩ edge dislocation", "PBEsol": 2.18, "r²SCAN": 2.22, "RPBE": 2.23}, {"member": "1/2⟨111⟩ screw dislocation", "PBEsol": 1.16, "r²SCAN": 1.16, "RPBE": 1.16}, {"member": "1/2⟨111⟩ 71° mixed dislocation", "PBEsol": 2.18, "r²SCAN": 2.2, "RPBE": 2.21}, {"member": "⟨100⟩ edge dislocation", "PBEsol": 2.99, "r²SCAN": 3.11, "RPBE": 3.05}], "agreement": {"margin": 0.03, "all methods": {"on_each_member's_sign": {"agree": 4, "disagree": 0}, "on_each_pair's_order": {"agree": 5, "disagree": 0, "too_close_to_tell": 1}}, "r²SCAN against PBEsol": {"on_each_member's_sign": {"agree": 4, "disagree": 0}, "on_each_pair's_order": {"agree": 5, "disagree": 0, "too_close_to_tell": 1}, "mean_difference": 0.045, "mean_absolute_difference_as_percent_of_the_mean_size": 2.1, "mean_absolute_difference_in_changes_between_members_as_percent_of_their_mean_size": 6.9}, "RPBE against PBEsol": {"on_each_member's_sign": {"agree": 4, "disagree": 0}, "on_each_pair's_order": {"agree": 5, "disagree": 0, "too_close_to_tell": 1}, "mean_difference": 0.035, "mean_absolute_difference_as_percent_of_the_mean_size": 1.6, "mean_absolute_difference_in_changes_between_members_as_percent_of_their_mean_size": 3.6}}}]}